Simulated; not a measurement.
{"property": "local vibrational modes of a defect", "host": "rutile GeO₂", "formula": "GeO2", "defect": "N on a site of O paired with N on a site of O", "symbol": "N_O–N_O", "charge": "+2", "space_group_of_the_host": "P4_2/mnm", "series": ["Local modes of N on a site of O paired with another defect, in rutile GeO₂", "Local modes of N_O–N_O in rutile GeO₂, by charge", "Local modes of N_O–N_O(+2) across hosts"], "method": "Every value is calculated by DFT, and not measured, in the plane-wave PAW program VASP 6.6.1, and is in the meta-GGA r²SCAN unless it's under another method's name. The cell has 84 sites, on the lattice of r²SCAN in our DFT code, with one mean-value k-point, a cutoff of 500 eV and the PAW files Ge_d, N_GW_new and O_GW_new. Its charge has a uniform background, and its forces no correction for that. Each run began with a rough one in PBEsol, from neutral atoms, whose mismatch in charge can set off a BRMIX warning there. The form and spin that it starts from were the lowest at this charge in HSE06, in a search of many sites, shapes and spins in our DFT code, on an earlier build, in which this charge is stable for some Fermi levels. That leaves out states whose carrier spreads into the host's bands. Such a search misses a lower form in about 4% of cases. r²SCAN relaxed that start, and moved each light atom (N#2 and N#1) by ±0.02 Å along three axes. The other force constants began as the perfect supercell's in r²SCAN, with guessed springs for new bonds. Those that a local mode needs were then calculated, by further moves along it, until at least 95% of it lay along calculated moves. That analysis is by our own code. To compare methods, the screened hybrid HSE06 and the GGAs PBEsol and RPBE were each set to relax the defect in that cell, and to move it there along the highest of those modes, up to three (only the highest of a degenerate set), allowing for a small change in their shape. All keep that one lattice. Each method's own would change its values. There is no dispersion term, spin–orbit coupling, temperature or zero-point expansion of the lattice.", "lab_check": "For modes of heavier atoms, r²SCAN passed a check against 45 measured lines in semiconductors, with none in an oxide. It found no mode for one. Its harmonic values of the rest were 2.0% off on average and 9% at worst, and its changes between defects in one host were 8% off, with the right sign in 269 of the 270 that were over 3%. HSE06 was about 2% off, and PBEsol and RPBE 3 to 4% too low. Over both H and heavier atoms, 45 isotope shifts were 4.6% off. Most of the measured lines were read in abstracts, reviews and tables, and no mode in a gap of the host's bands was among them.", "known_error": "In 95 defects in oxides, nitrides and other crystals with wide gaps, a cell of about twice this size changed local modes by 0.5% on average and 2.6% at most, but for one that relaxed otherwise. A 2×2×2 k-mesh changed those of about 120 defects by 0.2% on average and 3% at most. Harder PAW files at 950 eV changed 115 defects' modes by 0.5% on average and 7% at most. Moving every atom changed three defects' by at most 0.2%. A mode near a band's edge can count as local in one cell and not in another, and one can be missed if it's weakly localised, above all in a gap, or if it lies mostly on a displaced neighbour. Under 1,000 cm⁻¹ HSE06's values, which come from its forces, are now and then rough. ", "definitions": "A local mode here lies outside the perfect crystal's phonon bands (over 1% above their top, or in a gap and 2.5% clear of them), and has at least 30% of its kinetic energy on the light atoms and their neighbours. The defect's other atoms may have modes of their own, which are given apart, and only where they were calculated and lie over 2% above the bands. The point group is that of the atoms within about 3 Å of the defect, to 0.05 Å. Modes that it makes degenerate are given as one, at their mean, since the cell's shape and its k-points can split them, and can lower the point group too. Wavenumbers are harmonic unless they're called anharmonic, and are for each element's commonest isotope. Whether a mode shows in infrared absorption or Raman scattering isn't calculated. A light atom's force constants and own wavenumbers are with every other atom held, along its three principal axes, and aren't lines of a spectrum. Its quartiles are those of the wavenumbers among which its kinetic energy along that axis is shared once all atoms move. Inside the host's bands these are rough, since they rest mostly on the perfect crystal's force constants, and are no sharp lines. A small v is a vacancy.", "notes": ["The perfect host's force constants were calculated with the PAW file Ge_d_GW in place of Ge_d."], "structure_in_r²SCAN": {"shape": "One N lies 0.37 Å from a 3-fold site of O, with 1 N at 1.23 Å and 3 Ge at 1.87 to 2.41 Å. One N lies between the sites, with 1 N at 1.23 Å, 1 Ge at 1.81 Å and 1 O at 2.25 Å. A 3-fold site of O is empty, 2.47 Å from the N and 1.25 Å from the N. Those two atoms are 1.23 Å apart.", "point_group": "C1", "atoms_Å": {"N#1": "0.000 0.000 0.000", "N#2": "1.035 -0.438 -0.495", "Ge#3": "1.373 -1.919 0.496", "Ge#4": "-1.106 0.838 -1.249", "Ge#5": "-0.998 0.691 1.751"}, "largest_force_left_eV/Å": 0.007}, "electrons_in_r²SCAN": {"net_spin_μB": 0, "least_gap_within_one_spin_at_the_k_point_eV": 1.98, "energies_of_other_net_spins_above_it_unrelaxed_eV": {"2 μB": 1.31}}, "top_of_the_host's_phonon_bands_in_r²SCAN": "864 cm⁻¹, from the force constants of a perfect cell of 144 sites. Those lack the long-range field of the longest longitudinal optical waves, which may lie higher, or in a gap. Without that field a gap among the optical bands can also close, and a mode in it then isn't listed.", "local_modes": [{"r²SCAN_wavenumber_cm⁻¹": 1612, "degeneracy": 1, "lies": "87% above the host's phonon bands", "motion": "It mainly stretches N#2–N#1.", "shares_of_its_kinetic_energy": {"N#1": 0.53, "N#2": 0.47}, "moves_for_a_longest_of_1": {"N#1": "-0.85 0.43 0.31", "N#2": "0.78 -0.39 -0.32"}, "changes_of_bonds_with_those_moves": {"N#1–N#2": 1.92, "N#2–Ge#3": -0.3, "N#1–Ge#4": -0.49, "N#1–Ge#5": -0.79}, "direction_of_N#1's_move": "72° from the c axis", "isotopes_in_r²SCAN": [{"change": "¹⁵N in place of ¹⁴N at N#2 and N#1", "wavenumber_cm⁻¹": 1558, "shift_cm⁻¹": -54.4}], "by_method_cm⁻¹": {"r²SCAN": 1612, "HSE06": 1713, "PBEsol": 1592, "RPBE": 1558}, "methods'_range_as_%_of_their_mean": 9.6}], "modes_above_the_bands_on_the_defect's_other_atoms": [{"r²SCAN_wavenumber_cm⁻¹": 969, "atom_with_the_largest_share": "O (74%), 3.1 Å from the nearest light atom, with Ge at 1.71 Å, Ge at 1.87 Å and Ge at 1.88 Å"}, {"r²SCAN_wavenumber_cm⁻¹": 906, "atom_with_the_largest_share": "O (67%), 4.6 Å from the nearest light atom, with Ge at 1.77 Å, Ge at 1.86 Å and Ge at 1.88 Å"}], "light_atoms_in_r²SCAN": [{"atom": "N#2", "neighbours_Å": {"N#1": 1.228, "Ge#3": 1.814}, "angle_between_them_°": 103, "principal_axes": [{"axis": "-0.83 0.50 0.24", "force_constant_eV/Å²": 67.8, "own_wavenumber_cm⁻¹": 1148, "quartiles_cm⁻¹": [290, 820, 1610]}, {"axis": "-0.08 -0.54 0.84", "force_constant_eV/Å²": 29.4, "own_wavenumber_cm⁻¹": 755, "quartiles_cm⁻¹": [630, 850, 850]}, {"axis": "0.55 0.67 0.49", "force_constant_eV/Å²": 10.7, "own_wavenumber_cm⁻¹": 455, "quartiles_cm⁻¹": [300, 410, 530]}]}, {"atom": "N#1", "neighbours_Å": {"N#2": 1.228, "Ge#4": 1.867, "Ge#5": 2.131}, "principal_axes": [{"axis": "-0.85 0.46 0.25", "force_constant_eV/Å²": 75.8, "own_wavenumber_cm⁻¹": 1213, "quartiles_cm⁻¹": [300, 1610, 1610]}, {"axis": "0.10 -0.32 0.94", "force_constant_eV/Å²": 25.6, "own_wavenumber_cm⁻¹": 706, "quartiles_cm⁻¹": [640, 750, 790]}, {"axis": "0.51 0.83 0.23", "force_constant_eV/Å²": 11.3, "own_wavenumber_cm⁻¹": 469, "quartiles_cm⁻¹": [410, 480, 500]}]}], "bonds_by_method_Å": {"N#1–N#2": {"r²SCAN": 1.228, "HSE06": 1.218, "PBEsol": 1.232, "RPBE": 1.24}}, "host_crystal": {"primitive_cell_Å": ["0.0000 0.0000 2.8701", "4.4116 0.0000 0.0000", "0.0000 4.4116 0.0000"], "supercell_matrices": {"84 sites": [[3, -1, 0], [0, -2, -1], [-1, 1, -2]]}}, "run_times": ["r²SCAN relaxation, force constants and local modes, in VASP, in the small cell (84 atoms): 6,747 s on 16 vCPUs (Intel Xeon).", "HSE06 relaxation and displacements, in VASP, in the small cell (84 atoms): 4,318 s on 32 vCPUs (AMD EPYC).", "PBEsol relaxation and displacements, in VASP, in the small cell (84 atoms): 374 s on 16 vCPUs (Intel Xeon).", "RPBE relaxation and displacements, in VASP, in the small cell (84 atoms): 348 s on 16 vCPUs (AMD EPYC).", "r²SCAN single point at another spin, in VASP, in the small cell (84 atoms): 169 s on 16 vCPUs (AMD EPYC)."]}